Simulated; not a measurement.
{"formula": "Na4SrSi2Te6", "space_group": "C2", "property": "band gap", "method": {"name": "HSE06, without phonons or spin–orbit coupling, but for the values that name the coupling", "program": "dft", "known_error": "In our tests on 150 semiconductors to which it gave 1 to 4 eV, HSE06 missed the measured gap by 0.3 eV on average, and was up to about 1 eV too narrow in ionic ones."}, "notes": ["HSE06's band edges were sought on its k-mesh, at points where the ground state's bands lie at or near their edges, and where its own levels pointed to a narrower gap. So a place that symmetry doesn't fix is usually taken from those bands, and is only rough.", "The change that spin–orbit coupling makes to the gap is from HSE06 made self-consistent with it.", "In our tests on 16 gaps under 4 eV, HSE06 with the coupling was 0.2 eV narrower than measured on average, and it can be 1 eV narrower in an ionic crystal.", "Coordinates of k are in the reciprocal axes of the conventional cell."], "structure": {"cell": {"a": 7.644, "b": 13.218, "c": 8.387, "beta": 107.73}, "sites": [["Na", "2a", 0, 0, 0], ["Na", "2a", 0, 0.3257, 0], ["Na", "2a", 0, 0.6621, 0], ["Na", "2b", 0, 0.83, 0.5], ["Sr", "2b", 0, 0.1632, 0.5], ["Si", "4c", 0.048, 0.4958, 0.6475], ["Te", "4c", 0.2316, 0.492, 0.255], ["Te", "4c", 0.2315, 0.6548, 0.7456], ["Te", "4c", 0.244, 0.3417, 0.748]], "relaxed_in": "r²SCAN+rVV10", "starting_structure": "a guess, made by putting other elements into another crystal's structure, and relaxing or resizing it with learned potentials"}, "values": {"band_gap_eV": 2.66, "gap_type": "indirect", "valence_top_at": "near k = (0.34, 1, −0.25)", "conduction_bottom_at": "near k = (0.63, 0, 0)", "least_direct_gap_eV": 2.71, "least_direct_gap_at": "near k = (0.33, 1, −0.02)", "band_gap_with_spin_orbit_eV": 2.5, "least_direct_gap_with_spin_orbit_eV": 2.62}, "ground_state": {"method": "r²SCAN+rVV10", "program": "dft", "energy_above_hull_meV_per_atom": 0, "band_gap_eV": 2.25, "band_gap_with_spin_orbit_eV": 2.13, "magnetic_order": "none"}, "notes_on_the_results": {"notes": ["At their nearest, the two edges' k-points lie 0.21 Å⁻¹ apart."]}, "run_times": {"this_property": ["HSE06 single point with band energies, 2 runs (13 atoms): 25 s (12 k-points, bands at 4 k-points) and 64 s (3×3×3 k-mesh, bands at 10 k-points) on 16 vCPUs (Intel Xeon).", "HSE06+SOC single point with band energies (13 atoms, 12 k-points, bands at 4 k-points): 2.0 min on 32 vCPUs (Intel Xeon).", "Together these used 87 vCPU-minutes."]}}